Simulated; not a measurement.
{"formula": "TiIrSn", "space_group": "Pnma", "property": "plasma frequency and Fermi velocity", "method": {"name": "r²SCAN", "program": "The DFT code and BoltzTraP2 26.3.1", "known_error": "In our tests on 28 metals, its plasma frequencies missed the measured ones by 13% in the median and were mostly too high, most of all in the magnets Fe and FeSn, at 1.7 and 2.6 times the measured."}, "notes": ["BoltzTraP2 interpolated the bands from 430 irreducible k-points. The sums over the Fermi surface are at 300 K, without spin–orbit coupling. The plasma frequency is Drude's, unscreened. All electrons are taken to have one mean free path λ, which isn't calculated. Correlations that make electrons heavier are left out.", "The remaining notes are on the crystal's structure and ground state.", "The crystal lies 261 meV per atom above another structure of this formula, one built by analogy with a form of TiRhSn, in space group Cm."], "caution": "The crystal's structure or ground state is in some doubt; see the notes after the results.", "structure": {"cell": {"a": 6.614, "b": 4.13, "c": 7.867}, "sites": [["Ti", "4c", 0.0329, 0.25, 0.2417], ["Ir", "4c", 0.1182, 0.25, 0.5843], ["Sn", "4c", 0.2134, 0.25, 0.913]], "relaxed_in": "r²SCAN", "starting_structure": "a guess, made by putting other elements into a known structure and scaling its cell"}, "values": {"plasma_frequency_eV": 2.8, "rms_fermi_velocity_1e5_m_per_s": 3.12, "resistivity_times_mean_free_path_1e-16_ohm_m2": 20.7, "lowest_plasma_frequency_eV": 2.73, "highest_plasma_frequency_eV": 2.91, "resistivity_times_mean_free_path_along_best_axis_1e-16_ohm_m2": 19.9, "resistivity_times_mean_free_path_along_worst_axis_1e-16_ohm_m2": 22.3}, "ground_state": {"method": "r²SCAN", "program": "dft", "energy_above_hull_meV_per_atom": 261, "magnetic_order": "none"}, "notes_on_the_results": {"notes": ["The plasma frequency is 2.91 eV along c, 2.74 along b and 2.73 along a, with a root mean square of 2.80. On their own k-mesh, these sums have 0.55 states per eV and atom at the Fermi level.", "The resistivity times λ is 19.9 × 10⁻¹⁶ Ω m² along c, 20.1 along b and 22.3 along a, with a harmonic mean of 20.7.", "The remaining notes are on the crystal's structure and ground state.", "The crystal's relaxation moved far from the starting structure.", "Started from a learned potential's guess instead, DFT relaxes the crystal into another form, with space group P6_3/mmc and 16.93 Å³ per atom, which is 74 meV per atom lower."]}, "run_times": {"this_property": ["r²SCAN single point with band energies, 5 runs (12 atoms, 224 k-points): from 11 s (bands at 168 k-points) to 26 s (bands at 320 k-points) on 16 vCPUs, summing to 77 s.", "BoltzTraP2, band interpolation and Boltzmann transport, 3 runs (12 atoms, 5 bands): from 4 s (168 irreducible k-points) to 5 s (69 irreducible k-points) on 4 vCPUs (Intel Xeon), summing to 13 s.", "Together these used 21 vCPU-minutes."]}}